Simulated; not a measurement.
{"property": "wetting of a surface by a metal: the energies of its first pseudomorphic layers", "metal": "Ta", "substrate": "bare TiC(100)", "series": ["Whole layers on bare TiC(100), by the metal", "Whole layers of Ta, by the substrate"], "slab": "The slab was cut from the bulk crystal, with 4 atomic layers. The lowest 2 are held at the bulk's places. Its cell has 8 atoms. ", "method": "Plane-wave PAW DFT, with a dipole correction, a 16×16 k-mesh shifted off Γ and 0.15 eV of Gaussian smearing, from which the energies are extrapolated to none. r²SCAN+rVV10 (cutoff 450 eV) chose the structures. PBEsol (420 eV), rev-vdW-DF2 (420 eV) and RPBE (420 eV) relaxed those again wherever they give a value, with no wider search. All are on r²SCAN+rVV10's lattice. In the DFT code each final energy had a search for lower electronic states with collinear spins, which doesn't try every magnetic order. There is no spin–orbit, zero-point or thermal term, and no vibrations were calculated. The free atom is in each method's lowest state, which needn't be the real atom's.", "search": "Each layer has one atom in the face's smallest cell. It was relaxed from several symmetric places on each of the lowest stacks so far. Each method then relaxed the best again from a shifted start with no symmetry, while the other places may be saddles. The face's smallest cell allows nothing with a longer period, such as a slightly denser or looser layer, a dislocation, a ripple, or an alloy or antiferromagnetic order within a layer, any of which could lie lower. The clean face is unreconstructed too, which favours wetting where the real one reconstructs.", "definitions": "A layer's energy is the best stack's with it less the best without it, for each atom, over the unstrained bulk metal. If the first is negative, a whole layer is lower than large islands on this bare surface, so the metal wets it in equilibrium. If it's positive, this pseudomorphic layer alone doesn't wet.", "known_errors": "This method missed our own mark against measurements. In r²SCAN+rVV10 the first layer's sign gave the observed growth in 29 of 35 pairs, and wrongly said 'wets' in 1 and 'does not wet' in 5, while guessing that metals alone are wetted gets 29. Most of the latter misses are cobalt's. Real growth needn't be in equilibrium, and no nitride or carbide was among those pairs. On twelve of their own faces, metals' layers, which should be zero, were within 0.04 eV of it (about 1% of their cohesive energies). The smallest cell can hold a layer that isn't stable. ", "doubts": ["Some of these results are doubtful; see the notes after them."], "layers'_energies_over_the_bulk_metal_eV": {"layer 1": {"r²SCAN+rVV10": 0.8, "PBEsol": 0.78, "rev-vdW-DF2": 0.72, "RPBE": 0.76}, "layer 2": {"r²SCAN+rVV10": 0.3, "PBEsol": 0.22, "rev-vdW-DF2": 0.21, "RPBE": 0.19}, "layer 3": {"r²SCAN+rVV10": 0.03, "PBEsol": 0.0, "rev-vdW-DF2": 0.06, "RPBE": 0.12}}, "agreement_on_the_sign": {"layer 1": "all 4 methods agree", "layer 2": "all 4 methods agree", "layer 3": "too close to tell, as a value is within 0.04 eV of zero"}, "first_layer's_change_of_the_surface_energy_J_per_m2": {"r²SCAN+rVV10": 1.38, "PBEsol": 1.33, "rev-vdW-DF2": 1.23, "RPBE": 1.31}, "first_layer's_binding_against_free_atoms_eV": {"r²SCAN+rVV10": 7.5, "PBEsol": 8.16, "rev-vdW-DF2": 7.54, "RPBE": 6.72}, "free_atom's_unpaired_electrons": {"r²SCAN+rVV10": 3.0, "PBEsol": 3.0, "rev-vdW-DF2": 3.0, "RPBE": 3.0}, "bulk_metal_cohesive_energy_eV": {"r²SCAN+rVV10": 8.31, "PBEsol": 8.93, "rev-vdW-DF2": 8.26, "RPBE": 7.48}, "in_r²SCAN+rVV10": {"surface_cell_ang": [[2.542, -1.695], [1.695, 2.542]], "bulk_metal": "bcc, with a = 3.294 Å", "principal_strains_of_the_layers_percent": {"against its own bcc (100)": [-7.3, -7.3], "against fcc (100) at the same volume per atom": [4.1, 4.1]}, "clean_slab": {"work_function_eV": 4.52}, "with 1 layer": {"neighbours_beneath_from_the_first_layer_up": ["1 C at 2.05 Å, and straight above C at a depth of 2.05 Å"], "top_layer's_other_places_over_this_one_eV": {"2 C at 2.30 Å": 0.67, "1 Ti at 2.61 Å, and straight above Ti at a depth of 2.61 Å": 2.73}, "bader_charges_from_the_first_layer_up_e": [0.29], "Hirshfeld_moments_from_the_first_layer_up_muB": [0.71], "top_layer's_d_band_centre_within_-10_to_8_eV_of_the_Fermi_level_eV": 1.08, "work_function_eV": 4.32, "atoms_ang": ["Ti 0.000 0.000 2.000", "C 2.118 0.424 2.000", "C 0.000 0.000 4.160", "Ti 2.118 0.424 4.160", "Ti 0.000 0.000 6.301", "C 2.118 0.424 6.321", "Ti 2.118 0.424 8.381", "C 0.000 0.000 8.533", "Ta 0.000 0.000 10.578"]}, "with 2 layers": {"neighbours_beneath_from_the_first_layer_up": ["1 C at 2.14 Å, and straight above C at a depth of 2.14 Å", "2 Ta at 2.74 Å and 2 Ta at 3.10 Å"], "bader_charges_from_the_first_layer_up_e": [0.47, -0.16], "Hirshfeld_moments_from_the_first_layer_up_muB": [0.0, 0.0], "top_layer's_d_band_centre_within_-10_to_8_eV_of_the_Fermi_level_eV": 0.93, "work_function_eV": 4.54, "atoms_ang": ["Ti 0.000 0.000 2.000", "C 2.118 0.424 2.000", "C 0.000 0.000 4.160", "Ti 2.118 0.424 4.160", "Ti -0.001 0.001 6.292", "C 2.116 0.426 6.323", "Ti 2.113 0.427 8.382", "C -0.005 0.003 8.539", "Ta 2.463 -1.642 10.680", "Ta 4.298 -1.029 12.627"]}, "with 3 layers": {"neighbours_beneath_from_the_first_layer_up": ["1 C at 2.12 Å, and straight above C at a depth of 2.12 Å", "4 Ta at 2.84 Å, and straight above Ti at a depth of 4.13 Å", "2 Ta at 2.76 Å and 2 Ta at 2.77 Å, and straight above Ta at a depth of 3.57 Å"], "bader_charges_from_the_first_layer_up_e": [0.32, 0.17, -0.17], "Hirshfeld_moments_from_the_first_layer_up_muB": [0.0, 0.0, 0.0], "top_layer's_d_band_centre_within_-10_to_8_eV_of_the_Fermi_level_eV": 0.77, "work_function_eV": 4.38, "atoms_ang": ["Ti 0.000 0.000 2.000", "C 2.118 0.424 2.000", "C 0.000 0.000 4.160", "Ti 2.118 0.424 4.160", "Ti 0.000 0.000 6.288", "C 2.118 0.424 6.324", "Ti 2.118 0.424 8.380", "C 0.000 0.000 8.544", "Ta 2.541 -1.694 10.666", "Ta 4.659 -1.270 12.514", "Ta 6.776 -0.845 14.240"]}}, "notes_on_the_results": {"doubts": ["With the stack of 3, a layer moved from r²SCAN+rVV10's structure by 0.3 Å in RPBE, so that energy is of another structure, which also affects any that is counted from it."]}, "run_times": ["r²SCAN+rVV10 relaxation of a clean slab (8 atoms): 42 s on 16 vCPUs (AMD EPYC).", "r²SCAN+rVV10 relaxation of whole layers, with the search for lower states, in the DFT code, 11 runs (9 to 11 atoms): 114 to 500 s each on 8 vCPUs (AMD EPYC).", "r²SCAN+rVV10 relaxation of whole layers from a shifted start, with no symmetry, in the DFT code, 7 runs (9 to 11 atoms): 71 to 152 s each on 8 vCPUs (AMD EPYC).", "PBEsol relaxation of a clean slab (8 atoms): 7 s on 16 vCPUs (AMD EPYC).", "PBEsol relaxation of whole layers, with the search for lower states, in the DFT code, 3 runs (9 to 11 atoms): 38 to 199 s each on 8 vCPUs (AMD EPYC).", "PBEsol relaxation of whole layers from a shifted start, with no symmetry, in the DFT code, 3 runs (9 to 11 atoms): 51 to 76 s each on 8 vCPUs (AMD EPYC).", "rev-vdW-DF2 relaxation of a clean slab (8 atoms): 9 s on 16 vCPUs (AMD EPYC).", "rev-vdW-DF2 relaxation of whole layers, with the search for lower states, in the DFT code, 3 runs (9 to 11 atoms): 68 to 169 s each on 8 vCPUs (AMD EPYC).", "rev-vdW-DF2 relaxation of whole layers from a shifted start, with no symmetry, in the DFT code, 3 runs (9 to 11 atoms): 62 to 96 s each on 8 vCPUs (AMD EPYC).", "RPBE relaxation of a clean slab (8 atoms): 9 s on 16 vCPUs (AMD EPYC).", "RPBE relaxation of whole layers, with the search for lower states, in the DFT code, 3 runs (9 to 11 atoms): 58 to 202 s each on 8 vCPUs (AMD EPYC).", "RPBE relaxation of whole layers from a shifted start, with no symmetry, in the DFT code, 3 runs (9 to 11 atoms): 61 to 118 s each on 8 vCPUs (AMD EPYC, Intel Xeon).", "r²SCAN+rVV10 single point of a clean slab, with the search for lower states, in the DFT code (8 atoms): 41 s on 16 vCPUs (AMD EPYC).", "r²SCAN+rVV10 states of a free atom in the DFT code (1 atoms): 49 s on 8 vCPUs (AMD EPYC).", "r²SCAN+rVV10 relaxation of a bulk metal in the DFT code (1 atoms): 12 s on 8 vCPUs (AMD EPYC).", "PBEsol single point of a clean slab, with the search for lower states, in the DFT code (8 atoms): 27 s on 16 vCPUs (AMD EPYC).", "PBEsol states of a free atom in the DFT code (1 atoms): 16 s on 8 vCPUs (AMD EPYC).", "PBEsol relaxation of a bulk metal in the DFT code (1 atoms): 8 s on 8 vCPUs (AMD EPYC).", "rev-vdW-DF2 single point of a clean slab, with the search for lower states, in the DFT code (8 atoms): 26 s on 16 vCPUs (AMD EPYC).", "rev-vdW-DF2 states of a free atom in the DFT code (1 atoms): 31 s on 8 vCPUs (AMD EPYC).", "rev-vdW-DF2 relaxation of a bulk metal in the DFT code (1 atoms): 11 s on 8 vCPUs (AMD EPYC).", "RPBE single point of a clean slab, with the search for lower states, in the DFT code (8 atoms): 24 s on 16 vCPUs (AMD EPYC).", "RPBE states of a free atom in the DFT code (1 atoms): 17 s on 8 vCPUs (AMD EPYC).", "RPBE relaxation of a bulk metal in the DFT code (1 atoms): 9 s on 8 vCPUs (AMD EPYC)."]}